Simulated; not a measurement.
{"material": "amorphous Si₆₃Mg₂₄La₁₃ oxynitride with 38% N", "family": "silicate, aluminate and oxynitride glasses", "design": {"Al": 0, "Mg": 24, "Sr": 0, "La": 13, "Y": 0, "Sc": 0, "Ta": 0, "Ti": 0, "nitrogen": 38}, "nominal_atomic_percent": {"Si": 25.99, "Mg": 9.9, "La": 5.36, "O": 36.43, "N": 22.33}, "method": "One small cell of this glass, which a learned potential quenched from the melt. r²SCAN in the DFT code relaxed the atoms without spin, in a cell whose volume the potential had set, and HSE06 was run on the result. A gap lies between a cell's highest filled and lowest empty levels at Γ, so tail and defect states count. The formation energy is from the elements' crystals and O₂ and N₂ molecules, with no correction. The quench is many orders of magnitude faster than any real melt's, and the glass has no hydrogen or pores, so a deposited film may be denser or lighter. This composition may crystallise, unmix or lose nitrogen when it is really melted.", "check_against_measurements": "None of these values has been checked against measurements.", "atoms_in_the_cell": {"La": 4, "Mg": 8, "N": 18, "O": 29, "Si": 21}, "shows_crystalline_order": false, "formation_energy_ev_per_atom": -2.257, "r2scan_gap_ev": 3.125, "hse06_gap_ev": 4.005, "relaxation": {"converged": true, "steps": 8, "energy_change_ev": -0.136, "largest_force_left_ev_per_angstrom": 0.018}, "structure_from_the_learned_potential": {"cubic_cell_side_angstrom": 10.051, "positions_angstrom": {"La": [[0.206, 3.93, 9.559], [6.736, 5.375, 0.478], [2.716, 6.231, 3.113], [1.492, 3.115, 5.785]], "Mg": [[6.188, 0.002, 3.742], [0.468, 8.121, 0.254], [7.353, 6.873, 7.345], [5.314, 1.521, 1.429], [1.763, 0.469, 8.134], [0.574, 6.965, 7.537], [10.041, 1.835, 3.091], [2.452, 3.049, 1.768]], "N": [[6.454, 0.302, 9.162], [0.34, 2.305, 1.071], [1.496, 9.884, 10.044], [4.354, 9.206, 0.303], [8.838, 0.01, 9.851], [6.022, 5.631, 2.838], [0.901, 8.186, 4.502], [5.958, 3.608, 4.605], [8.031, 5.197, 8.402], [5.421, 9.667, 5.629], [5.592, 7.972, 7.803], [3.441, 7.436, 5.894], [2.639, 9.505, 2.585], [6.768, 7.897, 0.598], [2.774, 0.152, 5.327], [8.413, 6.666, 3.773], [9.906, 9.926, 2.32], [4.029, 6.627, 0.94]], "O": [[2.332, 4.628, 0.486], [3.693, 4.123, 3.084], [1.596, 5.533, 6.673], [9.947, 1.406, 5.093], [8.401, 0.388, 7.074], [5.988, 3.606, 7.345], [3.617, 5.813, 8.371], [1.237, 2.367, 7.816], [3.416, 1.557, 0.895], [5.844, 3.345, 1.704], [8.396, 9.168, 4.771], [6.86, 0.352, 1.847], [1.407, 6.701, 9.354], [5.647, 8.131, 2.971], [3.937, 0.193, 7.856], [8.927, 5.184, 1.424], [9.073, 7.246, 6.415], [4.584, 1.119, 3.341], [4.121, 2.205, 6.149], [1.046, 7.474, 1.969], [6.211, 7.065, 5.337], [8.278, 3.555, 6.139], [2.02, 2.017, 3.532], [1.366, 8.774, 7.153], [7.479, 1.476, 4.703], [8.578, 3.69, 3.568], [8.101, 2.488, 8.572], [3.938, 4.744, 5.983], [0.705, 5.041, 3.517]], "Si": [[7.572, 3.131, 4.719], [7.28, 9.543, 0.53], [5.119, 9.334, 8.737], [3.052, 0.733, 3.672], [7.968, 0.829, 8.576], [2.103, 8.652, 5.712], [9.203, 5.216, 3.031], [6.619, 6.874, 3.711], [4.202, 0.553, 6.227], [0.135, 0.648, 0.788], [2.886, 6.021, 9.854], [9.243, 7.739, 4.876], [7.601, 3.787, 7.632], [1.021, 8.863, 2.846], [5.043, 3.545, 6.025], [5.144, 7.919, 1.232], [8.641, 0.567, 5.482], [5.332, 4.132, 3.045], [2.945, 10.041, 0.893], [3.166, 5.943, 6.804], [5.147, 8.096, 6.165]]}}, "structure_relaxed_by_dft": {"cubic_cell_side_angstrom": 10.051, "positions_angstrom": {"La": [[0.225, 3.916, 9.583], [6.75, 5.369, 0.496], [2.768, 6.242, 3.139], [1.475, 3.094, 5.774]], "Mg": [[6.175, 0.001, 3.724], [0.557, 8.067, 0.276], [7.345, 6.881, 7.344], [5.306, 1.51, 1.428], [1.799, 0.446, 8.144], [0.573, 6.947, 7.516], [0.009, 1.785, 3.082], [2.45, 3.03, 1.761]], "N": [[6.443, 0.311, 9.163], [0.369, 2.291, 1.081], [1.502, 9.865, 0.005], [4.368, 9.209, 0.309], [8.823, 0.048, 9.847], [5.995, 5.623, 2.855], [0.879, 8.212, 4.514], [5.952, 3.598, 4.611], [8.042, 5.214, 8.405], [5.431, 9.68, 5.617], [5.6, 7.979, 7.793], [3.451, 7.458, 5.902], [2.629, 9.494, 2.589], [6.768, 7.901, 0.579], [2.759, 0.164, 5.33], [8.398, 6.686, 3.778], [9.909, 9.905, 2.297], [4.027, 6.629, 0.953]], "O": [[2.347, 4.62, 0.487], [3.689, 4.108, 3.076], [1.604, 5.542, 6.645], [9.961, 1.38, 5.078], [8.38, 0.448, 7.059], [5.993, 3.633, 7.345], [3.624, 5.812, 8.366], [1.221, 2.331, 7.782], [3.417, 1.546, 0.905], [5.842, 3.341, 1.699], [8.375, 9.181, 4.784], [6.839, 0.348, 1.844], [1.405, 6.663, 9.327], [5.625, 8.129, 2.958], [3.931, 0.163, 7.838], [8.937, 5.198, 1.438], [9.066, 7.261, 6.418], [4.577, 1.129, 3.352], [4.132, 2.204, 6.168], [1.055, 7.441, 1.995], [6.206, 7.069, 5.34], [8.281, 3.537, 6.144], [2.022, 2.012, 3.521], [1.362, 8.762, 7.159], [7.493, 1.488, 4.659], [8.559, 3.722, 3.571], [8.078, 2.519, 8.6], [3.936, 4.742, 6.0], [0.694, 5.047, 3.546]], "Si": [[7.574, 3.143, 4.717], [7.272, 9.555, 0.53], [5.125, 9.331, 8.744], [3.047, 0.731, 3.663], [7.943, 0.858, 8.57], [2.087, 8.665, 5.716], [9.212, 5.243, 3.041], [6.597, 6.877, 3.704], [4.2, 0.553, 6.217], [0.144, 0.632, 0.785], [2.897, 6.01, 9.854], [9.237, 7.762, 4.881], [7.611, 3.813, 7.637], [1.012, 8.841, 2.848], [5.045, 3.552, 6.031], [5.152, 7.922, 1.215], [8.631, 0.586, 5.47], [5.323, 4.113, 3.037], [2.951, 10.035, 0.898], [3.164, 5.957, 6.805], [5.152, 8.111, 6.162]]}}, "run_times": ["a learned potential's quench at 7 K/ps in LAMMPS, 4 melts to a run, 4 runs (398 to 402 atoms): 3,712 to 5,702 s each on 4 vCPUs (AMD EPYC, Intel Xeon).", "a learned potential's quench of 6 small cells in LAMMPS (80 atoms): 349 s on 4 vCPUs (AMD EPYC).", "r²SCAN relaxation, 6 runs (78 to 80 atoms): 30 to 137 s each on 16 vCPUs (AMD EPYC, Intel Xeon).", "r²SCAN single point, 6 runs (78 to 80 atoms): 6 to 21 s each on 16 vCPUs (AMD EPYC, Intel Xeon).", "HSE06 single point, 6 runs (78 to 80 atoms): 13 to 31 s each on 16 vCPUs (AMD EPYC, Intel Xeon)."]}